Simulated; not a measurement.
{"formula": "Ba7Nb(BO3)6", "space_group": "R-3", "property": "magnetic ordering temperature, exchange couplings and magnons", "method": {"name": "r²SCAN fit to collinear orders' energies, with a classical Monte Carlo", "program": "The DFT code and UppASD 6.0.2", "known_error": "On insulators in our tests, it came within a quarter of the measured ordering temperature for 8 of 17, and was mostly too high."}, "notes": ["These values belong to the calculated collinear order, which may well not be the real one, and another order would have others.", "The couplings are from the energies of collinear orders, with the relaxed crystal held. 6 runs were made, in cells of up to 64 atoms. The k-meshes have 24 to 27 points.", "The remaining notes are on the crystal's structure and ground state.", "r²SCAN can choose the wrong magnetic order, or give one to a crystal that really has none."], "caution": "Some of these results are doubtful; see the notes after them.", "structure": {"cell": {"a": 13.136, "c": 9.599}, "sites": [["Ba", "3a", 0, 0, 0], ["Ba", "18f", 0.0384, 0.4677, 0.3057], ["Nb", "3b", 0, 0, 0.5], ["B", "18f", 0.0582, 0.1936, 0.2513], ["O", "18f", -0.0043, 0.7468, 0.7949], ["O", "18f", 0.0377, 0.1502, 0.3899], ["O", "18f", 0.0417, 0.8656, 0.1717]], "relaxed_in": "r²SCAN", "starting_structure": "a guess, made by putting other elements into another crystal's structure, and relaxing or resizing it with learned potentials"}, "values": {"curie_temperature_K": null}, "ground_state": {"method": "r²SCAN", "program": "dft", "energy_above_hull_meV_per_atom": 9, "magnetic_order": "ferromagnetic", "kind_of_order_is_decided_in_this_method": false}, "notes_on_the_results": {"notes": ["The fit is too poor for any of the figures below to be given as a value. Such a misfit comes from couplings of more than two spins, from orbitals that are filled differently in different orders, or from longer couplings than could be fitted.", "They are fitted to E = −Σ J e·e over pairs of unit vectors, so a positive J favours parallel spins. There is 1 coupling, out to 8.2 Å, which takes in those of longer bonds. The fit misses the energies by 0.00 meV per spin, where those energies span 0.03 meV per spin. The spins are Nb 1.0 μB, by the orders' net moments.", "No coupling reaches 0.01 meV, so its spins are as good as free, and there are no values.", "The remaining notes are on the crystal's structure and ground state.", "The magnetic order is undecided, since the lowest states are too close to rank with confidence. The spins lie 8.2 Å or more apart and hardly couple, so they would be paramagnetic at all but the lowest temperatures.", "Without a U, the gap in r²SCAN of a compound with moments on an open d shell can be several times too narrow."]}, "run_times": {"this_property": ["r²SCAN single point, 6 runs (64 atoms, spin-polarised): from 20 s (3×3×3 k-mesh) to 64 s (24 k-points) on 16 vCPUs (AMD EPYC), summing to 3.5 min."]}}